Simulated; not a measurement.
{"formula": "AgZr2(PO4)3", "space_group": "R-3c", "property": "orbital make-up of the electronic states", "method": {"name": "r²SCAN, with Löwdin's projections of the states", "program": "our DFT code", "known_error": "In our tests on 61 crystals, our DFT code and VASP agreed within 0.05 eV on a centre and 1 point on a share nine times in ten, but another choice of orbitals often changes a share by 10 to 60% of itself, and typically moves a centre by 0.1 eV, or by 0.3 for an early metal's d and 0.7 for a metal's p."}, "notes": ["Our DFT code projects the states on free atoms' orbitals, made orthogonal by Löwdin's method, and our own script averages over energy, so counts and shares are approximate.", "A shell's centre is the mean energy of the middle 80% of its filled states, over all its element's atoms, and its marks are the means around their 10% and 90% points. Its count includes its share of the bonds, so a formally empty shell has one too.", "What a shell has below the lowest energy that is counted, as in the 2s bands of N, O and F, is left out, so its count can be short.", "Energies are from the valence-band top, and states are counted down to −12 eV. A shell may have gaps between its marks, so its centre is a mean and needn't be a level. Weight in a distant band can pull a mark far out, and the centre too.", "The shares of the highest filled and the lowest empty state are means over any states that are degenerate with them. Those within 0.3 eV can differ, since a flatter band nearby can outweigh that state.", "The rest of the states lies in shells that aren't named, such as most elements' outer s, or in no orbital, as between the atoms. At the lowest empty state it is so large that the named shells are a poor description. Most metals' empty p shells aren't projected on, so their neighbours' counts and shares take in part of that weight.", "The remaining notes are on the crystal's structure and ground state.", "r²SCAN puts Cu's and Ag's filled d levels too high, so such a compound's gap is typically 0.8 to 1.5 eV too narrow, and can close."], "values": {"filled_shells": {"Ag 4d": {"electrons_per_atom": 10.0, "centre_eV": -0.88, "lower_mark_eV": -2.2, "upper_mark_eV": -0.1}, "Zr 4d": {"electrons_per_atom": 1.7, "centre_eV": -4.55, "lower_mark_eV": -7.9, "upper_mark_eV": -1.8}, "P 3p": {"electrons_per_atom": 1.0, "centre_eV": -5.64, "lower_mark_eV": -6.6, "upper_mark_eV": -3.0}, "O 2p": {"electrons_per_atom": 5.0, "centre_eV": -3.33, "lower_mark_eV": -6.8, "upper_mark_eV": -1.1}}, "shares_within_0.3_eV_of_the_valence_band_top_percent": {"Ag 4d": 64, "O 2p": 33, "Zr 4d": 1, "the rest": 2}, "shares_within_0.3_eV_of_the_conduction_band_bottom_percent": {"Zr 4d": 72, "O 2p": 8, "P 3p": 5, "the rest": 15}, "shares_of_the_highest_filled_state_percent": {"Ag 4d": 56, "O 2p": 42, "the rest": 2}, "shares_of_the_lowest_empty_state_percent": {"O 2p": 4, "Zr 4d": 1, "the rest": 95}}, "structure": {"cell": {"a": 8.877, "c": 22.802}, "sites": [["Ag", "6b", 0, 0, 0], ["Zr", "12c", 0, 0, 0.1449], ["P", "18e", 0.2896, 0, 0.25], ["O", "36f", 0.0156, 0.1992, 0.1951], ["O", "36f", 0.0248, 0.1957, 0.9127]], "relaxed_in": "r²SCAN", "starting_structure": "a guess, made by putting other elements into another crystal's structure, and relaxing or resizing it with learned potentials"}, "ground_state": {"method": "r²SCAN", "program": "our DFT code", "energy_above_hull_meV_per_atom": 0, "magnetic_order": "none"}, "notes_on_the_results": {"notes": ["The remaining notes are on the crystal's structure and ground state.", "The crystal's relaxation began in space group Cc with 36 atoms in the primitive cell, and ended within 0.03 Å of the higher symmetry of space group R-3c."]}, "run_times": {"this_property": ["Our DFT code, r²SCAN single point with density of states (36 atoms, 4×4×4 k-mesh, 8×8×8 k-mesh for the density of states): 3.9 min on 16 vCPUs (AMD EPYC)."]}}